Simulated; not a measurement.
{"property": "how strain changes a point defect's energies", "host": "polar orthorhombic HfO2", "formula": "HfO2", "defect": "Sr on a site of Hf paired with a vacancy of O", "symbol": "Sr_Hf–v_O", "method": "Plane-wave PAW DFT, in a supercell of 144 sites with one k-point away from Γ, Gaussian smearing of 0.01 eV and no symmetry, at 0 K and without vibrations, dispersion or spin–orbit coupling. Each charge starts from its own lowest site, structure and spin, which a search of many sites, rebonded shapes and random moves had found in r²SCAN and HSE06, without strain and with an older build. HSE06 relaxed the atoms to 0.005 eV/Å without strain, and to 0.01 at each strain of the series. DD-r²SCAN and r²SCAN each moved the atoms again, without strain. Each method has its own lattice and elastic constants, and its cutoff's middle is 510 eV in HSE06, 570 eV in DD-r²SCAN and 570 eV in r²SCAN. DD-r²SCAN is a dielectric-dependent global hybrid on r²SCAN, whose 21.2% of exact exchange is the inverse of r²SCAN's optical permittivity. Each relaxed cell was searched for lower electronic states, with an open shell's net spin held. A strained one starts from the unstrained structure and magnetic order, so another form may come lower under strain. Dipoles come from the stress less the perfect supercell's, averaged over the defect's own symmetry. Charged formation energies have Kumagai and Oba's correction, with r²SCAN's static permittivity and its slope in the strain. Their dipoles take the band edge's own slope, in place of the program's estimated offset.", "known_error": "Against measurements, and as a share of their mean size, HSE06 missed the volumes of 12 dopants in Si, Ge, GaAs and diamond by 20% on average, the pressure shifts of 16 levels in Si, Ge, GaAs and InP by 19%, and the traceless dipoles of 6 defects in Si and diamond by 26%, with every clear sign right. Most of those levels' shifts are largely the band's own. No other host was checked, and so no oxide or nitride.", "definitions": "Strain and stress are positive in tension. The conventional cell's a lies along x and its b in the plane of x and y, and tensors are listed as xx, yy, zz, yz, xz and xy. The elastic dipole is minus the formation energy's slope in the strain, with the atoms' chemical potentials fixed. The relaxation volume is that energy's slope in the pressure, where 1 Å³ is 6.24 meV/GPa. It's the crystal's change of volume at a fixed number of sites. An atom's listed neighbours are only its nearest, and may leave out bonds that are over about a tenth longer. So these volumes and the series leave out the new site that a vacancy's atom may take elsewhere, which its formation volume and enthalpy would include. A charged defect's values depend on where its electrons go, and have the Fermi level tied to the valence band's top unless they name the conduction band. Where a strain splits either edge, dipoles and slopes take its mean, while the series takes the highest valence state and the lowest conduction one. Under biaxial strain the crystal is a film on the named plane with a free face, and under uniaxial stress a bar along the named direction with free sides, both by linear elasticity. The values hold only for the printed form and its copies under the host's symmetry. Any form on an unlike site or along an unlike bond wasn't strained, though it can lie close in energy and have slopes of the other sign.", "notes": ["By the search it can also take the charge -4 and +2, at which it wasn't strained.", "All the methods share a supercell and k-point that needn't have the host's symmetry. Where an unpaired electron has nearly equal orbitals to choose from, that can pick one or turn the dipole."], "host_crystal": {"space_group": "Pca2_1", "a_b_c_Å": {"HSE06": [5.245, 5.034, 5.061], "DD-r²SCAN": [5.226, 5.017, 5.043], "r²SCAN": [5.246, 5.03, 5.059]}, "volume_per_atom_Å3": {"HSE06": 11.14, "DD-r²SCAN": 11.02, "r²SCAN": 11.12}, "bulk_modulus_GPa": {"HSE06": 222, "DD-r²SCAN": 235, "r²SCAN": 223}, "elastic_constants_in_HSE06_GPa": {"C11": 384, "C12": 146, "C13": 108, "C22": 425, "C23": 134, "C33": 416, "C44": 100, "C55": 93, "C66": 137}, "band_gap_eV": {"HSE06": 6.09, "DD-r²SCAN": 6.9, "r²SCAN": 4.94}, "gap_under_pressure_meV_per_GPa": {"HSE06": 8.8, "DD-r²SCAN": 11.3, "r²SCAN": 11.1}, "dipole_to_add_per_unit_charge_for_the_conduction_band_in_HSE06_eV": [-0.1, 2.9, 3.4, 0.0, 0.0, 0.0]}, "states": [{"charge": 0, "net_spin_μB": 0, "structure_in_HSE06": {"point_group_within_0.1_Å": "1", "in_words": "One Sr has 6 O at 2.31 to 2.51 Å and 1 O at 2.82 Å, and lies 0.25 Å from a site of Hf, which in the perfect crystal has 7 neighbours at a mean 2.15 Å. A site of O, which in the perfect crystal has 3 neighbours at a mean 2.10 Å, is empty, with 1 Sr at 1.82 Å and 2 Hf at 2.37 to 2.38 Å from its middle. The host's other largest moves are O by 0.37 Å and O by 0.32 Å.", "nearest_atoms_Å": ["Sr 0.35 -0.76 0.36", "O -1.05 2.74 -0.90", "O -1.01 -2.04 1.70", "O 2.34 0.17 -0.48", "Hf 0.23 1.85 -2.38", "Hf -2.32 1.81 0.46", "O 1.11 0.12 2.46", "O -1.18 -2.05 -1.02", "O 1.67 -2.40 -0.99", "O 1.76 -2.34 1.69", "O -1.45 0.67 1.99"]}, "Bader_charges_and_volumes_in_HSE06": "Sr +1.60 e and 15.6 Å³; the perfect host's Hf +2.78 e and 9.7 Å³; the perfect host's O -1.39 e and 11.9 Å³", "elastic_dipole_eV": {"HSE06": [11.5, 9.8, 16.4, -0.3, -0.1, -0.1], "DD-r²SCAN": [12.1, 9.6, 16.5, -0.2, -0.2, -0.3], "r²SCAN": [11.6, 9.2, 15.9, -0.3, -0.2, -0.2]}, "relaxation_volume_Å3": {"HSE06": 9.2, "DD-r²SCAN": 8.8, "r²SCAN": 8.9}, "slopes_of_the_formation_energy": {"meV_per_%_of_biaxial_strain": {"(0 0 1)": {"HSE06": -118, "DD-r²SCAN": -118, "r²SCAN": -112}}, "meV_per_%_of_strain_under_uniaxial_stress": {"[1 0 0]": {"HSE06": -60, "DD-r²SCAN": -62, "r²SCAN": -60}}}}, {"charge": -1, "net_spin_μB": 1, "structure_in_HSE06": {"point_group_within_0.04_Å": "1", "in_words": "One Sr has 6 O at 2.32 to 2.54 Å, and lies 0.26 Å from a site of Hf, which in the perfect crystal has 7 neighbours at a mean 2.15 Å. A site of O, which in the perfect crystal has 3 neighbours at a mean 2.10 Å, is empty, with 1 Sr at 1.80 Å and 2 Hf at 2.24 to 2.25 Å from its middle. The host's other largest moves are O by 0.32 Å. The largest moments, in μB, are 0.30 on Hf, 0.22 on Hf and 0.17 on Sr.", "nearest_atoms_Å": ["Sr 0.35 -0.75 0.35", "Hf 0.18 1.80 -2.26", "Hf -2.19 1.80 0.38", "O -1.01 -2.05 1.71", "O 2.37 0.16 -0.48", "O 1.11 0.10 2.48", "O -1.19 -2.07 -1.00", "O 1.68 -2.42 -0.99", "O 1.78 -2.36 1.70"]}, "Bader_charges_and_volumes_in_HSE06": "Sr +1.53 e and 15.3 Å³", "elastic_dipole_eV": {"HSE06": [10.0, 13.8, 15.6, -1.0, 1.1, 0.3], "DD-r²SCAN": [10.9, 14.4, 16.0, -0.8, 1.3, 0.4], "r²SCAN": [10.3, 13.6, 15.5, -0.9, 1.1, 0.4]}, "relaxation_volume_Å3": {"HSE06": 9.4, "DD-r²SCAN": 9.4, "r²SCAN": 9.4}, "relaxation_volume_with_the_Fermi_level_at_the_conduction_band_Å3": {"HSE06": 8.0, "DD-r²SCAN": 7.5, "r²SCAN": 7.6}, "slopes_of_the_formation_energy": {"meV_per_%_of_biaxial_strain": {"(0 0 1)": {"HSE06": -148, "DD-r²SCAN": -157, "r²SCAN": -145}}, "meV_per_%_of_strain_under_uniaxial_stress": {"[1 0 0]": {"HSE06": -34, "DD-r²SCAN": -37, "r²SCAN": -35}}}}, {"charge": -2, "net_spin_μB": 0, "structure_in_HSE06": {"point_group_within_0.1_Å": "1", "in_words": "One Sr has 6 O at 2.33 to 2.55 Å, and lies 0.25 Å from a site of Hf, which in the perfect crystal has 7 neighbours at a mean 2.15 Å. A site of O, which in the perfect crystal has 3 neighbours at a mean 2.10 Å, is empty, with 1 Sr at 1.80 Å and 2 Hf at 2.12 to 2.14 Å from its middle. The host's other largest moves are O by 0.32 Å.", "nearest_atoms_Å": ["Sr 0.35 -0.75 0.34", "Hf 0.12 1.75 -2.17", "Hf -2.10 1.77 0.33", "O -1.02 -2.05 1.72", "O 2.39 0.15 -0.47", "O 1.10 0.09 2.49", "O -1.20 -2.09 -0.99", "O 1.68 -2.43 -0.99", "O 1.78 -2.37 1.70"]}, "Bader_charges_and_volumes_in_HSE06": "Sr +1.52 e and 15.0 Å³", "elastic_dipole_eV": {"HSE06": [10.4, 18.7, 17.4, -2.0, 1.0, 0.3], "DD-r²SCAN": [11.5, 19.7, 18.1, -1.9, 1.2, 0.4], "r²SCAN": [10.6, 18.4, 17.3, -1.8, 1.0, 0.3]}, "relaxation_volume_Å3": {"HSE06": 11.0, "DD-r²SCAN": 11.1, "r²SCAN": 11.0}, "relaxation_volume_with_the_Fermi_level_at_the_conduction_band_Å3": {"HSE06": 8.2, "DD-r²SCAN": 7.5, "r²SCAN": 7.4}, "slopes_of_the_formation_energy": {"meV_per_%_of_biaxial_strain": {"(0 0 1)": {"HSE06": -189, "DD-r²SCAN": -204, "r²SCAN": -186}}, "meV_per_%_of_strain_under_uniaxial_stress": {"[1 0 0]": {"HSE06": -20, "DD-r²SCAN": -24, "r²SCAN": -21}}}}], "levels": [{"transition": "(0/-1)", "above_the_valence_band_eV": {"HSE06": 4.29, "DD-r²SCAN": 4.68, "r²SCAN": 3.48}, "growth_of_its_distance_from_the_valence_band_meV_per_GPa": {"HSE06": 1, "DD-r²SCAN": 4, "r²SCAN": 3}, "growth_of_its_distance_from_the_conduction_band_meV_per_GPa": {"HSE06": 7, "DD-r²SCAN": 8, "r²SCAN": 8}}, {"transition": "(-1/-2)", "above_the_valence_band_eV": {"HSE06": 4.91, "DD-r²SCAN": 5.42, "r²SCAN": 4.14}, "growth_of_its_distance_from_the_valence_band_meV_per_GPa": {"HSE06": 10, "DD-r²SCAN": 11, "r²SCAN": 10}, "growth_of_its_distance_from_the_conduction_band_meV_per_GPa": {"HSE06": -1, "DD-r²SCAN": 1, "r²SCAN": 1}}], "agreement_of_the_methods": "Each of the defect's volumes and slopes has 3 methods. Of the 13 that aren't close to zero, they agree on every sign, and their range is a median 6% of the largest size. They agree on the order of the charges' volumes.", "series_in_HSE06": {"hydrostatic_pressure": {"volume_change_%": [-1.5, 0.0, 1.5], "pressure_GPa": [3.48, 0.0, -3.15], "band_gap_eV": [6.121, 6.085, 6.062], "charge_0": {"change_in_formation_energy_meV": [186, 0, -192], "mean_distance_from_Sr_to_its_6_nearest_O_Å": [2.408, 2.416, 2.426], "mean_distance_from_an_empty_site_of_O_to_its_neighbours_Å": [2.169, 2.188, 2.207]}, "charge_-1": {"change_in_formation_energy_meV": [196, 0, -194], "mean_distance_from_Sr_to_its_6_nearest_O_Å": [2.42, 2.432, 2.444], "mean_distance_from_an_empty_site_of_O_to_its_neighbours_Å": [2.078, 2.095, 2.113]}, "charge_-2": {"change_in_formation_energy_meV": [231, 0, -225], "mean_distance_from_Sr_to_its_6_nearest_O_Å": [2.428, 2.44, 2.453], "mean_distance_from_an_empty_site_of_O_to_its_neighbours_Å": [2.006, 2.019, 2.031]}, "(0/-1)_above_the_valence_band_eV": [4.302, 4.293, 4.291], "(-1/-2)_above_the_valence_band_eV": [4.943, 4.907, 4.876]}, "biaxial_strain_on_(0 0 1)": {"strain_%": [-2.0, -1.0, 0.0, 1.0, 2.0], "stress_GPa": [-10.51, -5.04, 0.0, 4.52, 8.34], "volume_change_per_unit_strain": 1.42, "band_gap_eV": [6.093, 6.098, 6.085, 6.081, 6.102], "rise_of_the_valence_top_beyond_its_mean_slope_meV": [17, -2, 0, -3, -18], "charge_0": {"change_in_formation_energy_meV": [186, 106, 0, -125, -260], "mean_distance_from_Sr_to_its_6_nearest_O_Å": [2.403, 2.409, 2.416, 2.426, 2.437], "mean_distance_from_an_empty_site_of_O_to_its_neighbours_Å": [2.153, 2.171, 2.188, 2.205, 2.221]}, "charge_-1": {"change_in_formation_energy_meV": [238, 141, 0, -152, -299], "mean_distance_from_Sr_to_its_6_nearest_O_Å": [2.412, 2.421, 2.432, 2.444, 2.457], "mean_distance_from_an_empty_site_of_O_to_its_neighbours_Å": [2.067, 2.081, 2.095, 2.109, 2.122]}, "charge_-2": {"change_in_formation_energy_meV": [305, 185, 0, -193, -373], "mean_distance_from_Sr_to_its_6_nearest_O_Å": [2.418, 2.428, 2.44, 2.453, 2.466], "mean_distance_from_an_empty_site_of_O_to_its_neighbours_Å": [1.998, 2.009, 2.019, 2.028, 2.035]}, "(0/-1)_above_the_valence_band_eV": [4.344, 4.327, 4.293, 4.266, 4.254], "(-1/-2)_above_the_valence_band_eV": [4.974, 4.952, 4.907, 4.866, 4.833]}, "uniaxial_stress_along_[1 0 0]": {"strain_%": [-1.0, 0.0, 1.0], "stress_GPa": [-3.36, 0.0, 3.11], "volume_change_per_unit_strain": 0.54, "band_gap_eV": [6.071, 6.085, 6.102], "charge_0": {"change_in_formation_energy_meV": [56, 0, -61], "mean_distance_from_Sr_to_its_6_nearest_O_Å": [2.413, 2.416, 2.421], "mean_distance_from_an_empty_site_of_O_to_its_neighbours_Å": [2.18, 2.188, 2.195]}, "charge_-1": {"change_in_formation_energy_meV": [32, 0, -35], "mean_distance_from_Sr_to_its_6_nearest_O_Å": [2.427, 2.432, 2.436], "mean_distance_from_an_empty_site_of_O_to_its_neighbours_Å": [2.089, 2.095, 2.102]}, "charge_-2": {"change_in_formation_energy_meV": [18, 0, -23], "mean_distance_from_Sr_to_its_6_nearest_O_Å": [2.436, 2.44, 2.445], "mean_distance_from_an_empty_site_of_O_to_its_neighbours_Å": [2.014, 2.019, 2.023]}, "(0/-1)_above_the_valence_band_eV": [4.268, 4.293, 4.319], "(-1/-2)_above_the_valence_band_eV": [4.894, 4.907, 4.919]}}, "run_times": ["HSE06 relaxation and search for lower states of the perfect supercell, in the DFT code (144 atoms): 43 s on one H200.", "HSE06 relaxation and search for lower states, in the DFT code, 3 runs (143 atoms): 39 to 47 s each on one H100.", "HSE06 relaxations and searches for lower states under strain of the perfect supercell, in the DFT code, 3 runs (144 atoms): 71 to 142 s each on one H200.", "HSE06 relaxations and searches for lower states under strain, in the DFT code, 3 runs (143 atoms): 231 to 319 s each on one H100.", "DD-r²SCAN relaxation and search for lower states of the perfect supercell, in the DFT code (144 atoms): 57 s on one H100.", "DD-r²SCAN relaxation and search for lower states, in the DFT code, 3 runs (143 atoms): 52 to 70 s each on one H100.", "r²SCAN relaxation and search for lower states of the perfect supercell, in the DFT code (144 atoms): 171 s on 16 vCPUs (AMD EPYC).", "r²SCAN relaxation and search for lower states, in the DFT code, 3 runs (143 atoms): 294 to 607 s each on 16 vCPUs (AMD EPYC 9755)."]}